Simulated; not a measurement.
{"property": "how strain changes a point defect's energies", "host": "4H-SiC", "formula": "SiC", "defect": "As on a site of Si paired with an interstitial N", "symbol": "As_Si–N_i", "method": "Plane-wave PAW DFT, in a supercell of 400 sites with one k-point at Γ, Gaussian smearing of 0.01 eV and no symmetry, at 0 K and without vibrations, dispersion or spin–orbit coupling. Each charge starts from its own lowest site, structure and spin, which a search of many sites, rebonded shapes and random moves had found in r²SCAN and HSE06, without strain and with an older build. HSE06 relaxed the atoms to 0.005 eV/Å without strain, and to 0.01 at each strain of the series. DD-r²SCAN and r²SCAN each moved the atoms again, without strain. Each method has its own lattice and elastic constants, and its cutoff's middle is 510 eV in HSE06, 570 eV in DD-r²SCAN and 570 eV in r²SCAN. DD-r²SCAN is a dielectric-dependent global hybrid on r²SCAN, whose 15.1% of exact exchange is the inverse of r²SCAN's optical permittivity. G₀W₀ gives only the slope of the host's gap, on r²SCAN's orbitals and lattice and among 6×6×2 k-points. Each relaxed cell was searched for lower electronic states, with an open shell's net spin held. A strained one starts from the unstrained structure and magnetic order, so another form may come lower under strain. Dipoles come from the stress less the perfect supercell's, averaged over the defect's own symmetry. Charged formation energies have Kumagai and Oba's correction, with r²SCAN's static permittivity and its slope in the strain. Their dipoles take the band edge's own slope, in place of the program's estimated offset.", "known_error": "Against measurements, and as a share of their mean size, HSE06 missed the volumes of 12 dopants in Si, Ge, GaAs and diamond by 20% on average, the pressure shifts of 16 levels in Si, Ge, GaAs and InP by 19%, and the traceless dipoles of 6 defects in Si and diamond by 26%, with every clear sign right. Most of those levels' shifts are largely the band's own. No other host was checked, and so no oxide or nitride.", "definitions": "Strain and stress are positive in tension. The conventional cell's a lies along x and its b in the plane of x and y, and tensors are listed as xx, yy, zz, yz, xz and xy. The elastic dipole is minus the formation energy's slope in the strain, with the atoms' chemical potentials fixed. The relaxation volume is that energy's slope in the pressure, where 1 Å³ is 6.24 meV/GPa. It's the crystal's change of volume at a fixed number of sites. An atom's listed neighbours are only its nearest, and may leave out bonds that are over about a tenth longer. A charged defect's values depend on where its electrons go, and have the Fermi level tied to the valence band's top unless they name the conduction band. Where a strain splits either edge, dipoles and slopes take its mean, while the series takes the highest valence state and the lowest conduction one. Under biaxial strain the crystal is a film on the named plane with a free face, and under uniaxial stress a bar along the named direction with free sides, both by linear elasticity. Slopes are for the printed orientation under each equivalent plane or direction. The series takes at each sign the one that lowers the energy most, as if the defect could turn. Each charge is oriented and turned by itself, so the difference of two charges' printed slopes needn't be a level's. The values hold only for the printed form and its copies under the host's symmetry. Any form on an unlike site or along an unlike bond (basal instead of along c, or the reverse) wasn't strained, though it can lie close in energy and have slopes of the other sign.", "notes": ["At the charge +2: In the search this pair lay above its separated parts at every Fermi level, so it isn't bound, and would last only while they can't move."], "host_crystal": {"space_group": "P6_3mc", "a_b_c_Å": {"HSE06": [3.073, 3.073, 10.056], "DD-r²SCAN": [3.069, 3.069, 10.048], "r²SCAN": [3.078, 3.078, 10.077]}, "volume_per_atom_Å3": {"HSE06": 10.28, "DD-r²SCAN": 10.25, "r²SCAN": 10.33}, "bulk_modulus_GPa": {"HSE06": 232, "DD-r²SCAN": 235, "r²SCAN": 227}, "elastic_constants_in_HSE06_GPa": {"C11": 528, "C12": 115, "C13": 57, "C33": 577, "C44": 171, "C66": 207}, "band_gap_eV": {"HSE06": 3.15, "DD-r²SCAN": 3.51, "r²SCAN": 2.61}, "gap_under_pressure_meV_per_GPa": {"HSE06": 2.3, "DD-r²SCAN": 3.0, "r²SCAN": 2.3, "G₀W₀": 4.4}, "dipole_to_add_per_unit_charge_for_the_conduction_band_in_HSE06_eV": [-2.6, -2.6, 6.8, 0.0, 0.0, 0.0]}, "states": [{"charge": 2, "net_spin_μB": 0, "structure_in_HSE06": {"point_group_within_0.1_Å": "1", "in_words": "One As has 4 C at 1.89 to 1.91 Å, and lies 0.28 Å from a site of Si, which in the perfect crystal has 4 neighbours at a mean 1.88 Å. One N has 1 C at 1.28 Å and 2 Si at 1.76 to 1.79 Å, and lies 0.72 Å from a site of C, which in the perfect crystal has 4 neighbours at a mean 1.88 Å. One C has 1 N at 1.28 Å, 1 Si at 1.84 Å and 1 As at 1.90 Å, and lies 0.56 Å from a site of C, which in the perfect crystal has 4 neighbours at a mean 1.88 Å. The host's other largest moves are Si by 0.30 Å.", "nearest_atoms_Å": ["As -1.15 -0.75 0.55", "C 0.59 -0.14 0.11", "N 0.56 0.89 -0.66", "Si 0.55 0.44 -2.36", "Si 0.54 2.36 0.37", "Si 2.27 -0.76 0.54", "C -1.02 -2.47 -0.22", "C -1.03 -0.62 2.42", "C -2.53 0.32 -0.21"]}, "Bader_charges_and_volumes_in_HSE06": "As +1.46 e and 10.6 Å³; N -1.96 e and 11.6 Å³; C -0.18 e and 8.9 Å³; the perfect host's C -2.87 e and 16.3 Å³; the perfect host's Si +2.87 e and 4.3 Å³", "elastic_dipole_eV": {"HSE06": [14.1, 29.6, 11.6, -7.2, -0.2, 0.1], "DD-r²SCAN": [14.2, 30.0, 11.8, -7.5, -0.2, 0.2], "r²SCAN": [14.5, 30.3, 11.3, -7.2, -0.4, 0.0]}, "relaxation_volume_Å3": {"HSE06": 12.7, "DD-r²SCAN": 12.7, "r²SCAN": 13.2}, "relaxation_volume_with_the_Fermi_level_at_the_conduction_band_Å3": {"HSE06": 13.4, "DD-r²SCAN": 13.6, "r²SCAN": 13.9}, "slopes_of_the_formation_energy": {"meV_per_%_of_biaxial_strain": {"(0 0 1)": {"HSE06": -414, "DD-r²SCAN": -420, "r²SCAN": -428}}, "meV_per_%_of_strain_under_uniaxial_stress": {"[1 0 0]": {"HSE06": -70, "DD-r²SCAN": -72, "r²SCAN": -77}, "[1 1 0]": {"HSE06": -212, "DD-r²SCAN": -217, "r²SCAN": -218}, "[0 1 0]": {"HSE06": -209, "DD-r²SCAN": -213, "r²SCAN": -218}}}}, {"charge": 1, "net_spin_μB": 1, "structure_in_HSE06": {"point_group_within_0.04_Å": "1", "in_words": "One As has 4 C at 1.83 to 1.92 Å, and lies 0.25 Å from a site of Si, which in the perfect crystal has 4 neighbours at a mean 1.88 Å. One N has 1 C at 1.35 Å and 2 Si at 1.70 to 1.72 Å, and lies 0.77 Å from a site of C, which in the perfect crystal has 4 neighbours at a mean 1.88 Å. One C has 1 N at 1.35 Å, 1 Si at 1.80 Å and 1 As at 1.83 Å, and lies 0.58 Å from a site of C, which in the perfect crystal has 4 neighbours at a mean 1.88 Å. The largest moments, in μB, are 0.50 on C and 0.11 on N.", "nearest_atoms_Å": ["As -1.11 -0.75 0.55", "C 0.57 -0.18 0.10", "N 0.54 0.93 -0.65", "Si 0.55 0.46 -2.29", "Si 0.55 2.33 0.35", "Si 2.21 -0.76 0.56", "C -1.03 -2.49 -0.18", "C -1.03 -0.63 2.44", "C -2.53 0.32 -0.18"]}, "Bader_charges_and_volumes_in_HSE06": "As +1.51 e and 10.4 Å³; N -2.01 e and 11.4 Å³; C -0.63 e and 9.9 Å³", "elastic_dipole_eV": {"HSE06": [12.3, 31.3, 13.4, -9.3, 0.2, 0.0], "DD-r²SCAN": [12.4, 31.8, 13.8, -9.6, 0.2, 0.0], "r²SCAN": [12.5, 31.6, 13.6, -9.4, 0.2, -0.1]}, "relaxation_volume_Å3": {"HSE06": 13.1, "DD-r²SCAN": 13.2, "r²SCAN": 13.6}, "relaxation_volume_with_the_Fermi_level_at_the_conduction_band_Å3": {"HSE06": 13.4, "DD-r²SCAN": 13.6, "r²SCAN": 13.9}, "slopes_of_the_formation_energy": {"meV_per_%_of_biaxial_strain": {"(0 0 1)": {"HSE06": -409, "DD-r²SCAN": -417, "r²SCAN": -416}}, "meV_per_%_of_strain_under_uniaxial_stress": {"[1 0 0]": {"HSE06": -47, "DD-r²SCAN": -50, "r²SCAN": -52}, "[1 1 0], [0 1 0]": {"HSE06": -219, "DD-r²SCAN": -225, "r²SCAN": -224}}}}, {"charge": 0, "net_spin_μB": 0, "structure_in_HSE06": {"point_group_within_0.1_Å": "1", "in_words": "One As has 4 C at 1.87 to 1.93 Å, and lies 0.20 Å from a site of Si, which in the perfect crystal has 4 neighbours at a mean 1.89 Å. One N lies between the sites, with 1 C at 1.41 Å and 1 Si at 1.65 Å. The host's other largest moves are Si by 0.43 Å, C by 0.42 Å, Si by 0.32 Å and C by 0.30 Å.", "nearest_atoms_Å": ["N 0.95 -0.79 0.17", "As -0.95 0.79 -0.17", "C 0.66 0.13 -0.86", "Si 0.72 -2.42 0.08", "C -0.90 2.56 -0.79", "C -2.44 -0.27 -0.76", "C -0.86 0.63 1.75", "Si 0.74 -0.38 2.12", "C 0.68 -2.29 1.95"]}, "Bader_charges_and_volumes_in_HSE06": "As +1.48 e and 10.6 Å³; N -1.92 e and 10.9 Å³", "elastic_dipole_eV": {"HSE06": [12.2, 32.7, 6.8, -7.6, 2.0, -1.0], "DD-r²SCAN": [12.7, 32.2, 7.6, -7.7, 2.3, -1.6], "r²SCAN": [12.7, 32.1, 7.6, -7.6, 2.2, -1.4]}, "relaxation_volume_Å3": {"HSE06": 11.9, "DD-r²SCAN": 11.9, "r²SCAN": 12.3}, "slopes_of_the_formation_energy": {"meV_per_%_of_biaxial_strain": {"(0 0 1)": {"HSE06": -436, "DD-r²SCAN": -435, "r²SCAN": -434}}, "meV_per_%_of_strain_under_uniaxial_stress": {"[1 0 0]": {"HSE06": -48, "DD-r²SCAN": -56, "r²SCAN": -57}, "[1 1 0]": {"HSE06": -224, "DD-r²SCAN": -215, "r²SCAN": -217}, "[0 1 0]": {"HSE06": -245, "DD-r²SCAN": -249, "r²SCAN": -247}}}}], "levels": [{"transition": "(+2/+1)", "notes": ["In r²SCAN it lies outside the gap."], "above_the_valence_band_eV": {"HSE06": 0.18, "DD-r²SCAN": 0.21, "r²SCAN": -0.18}, "growth_of_its_distance_from_the_valence_band_meV_per_GPa": {"HSE06": 3, "DD-r²SCAN": 3, "r²SCAN": 2}, "growth_of_its_distance_from_the_conduction_band_meV_per_GPa": {"HSE06": 0, "DD-r²SCAN": 0, "r²SCAN": 0}}, {"transition": "(+1/0)", "notes": ["These charges' lowest forms are different centres, on unlike sites. So this level and its shifts hold only if the defect can move from one to the other."], "above_the_valence_band_eV": {"HSE06": 1.57, "DD-r²SCAN": 1.82, "r²SCAN": 1.26}, "growth_of_its_distance_from_the_valence_band_meV_per_GPa": {"HSE06": -8, "DD-r²SCAN": -8, "r²SCAN": -8}, "growth_of_its_distance_from_the_conduction_band_meV_per_GPa": {"HSE06": 10, "DD-r²SCAN": 11, "r²SCAN": 10}}], "agreement_of_the_methods": "Each of the defect's volumes and slopes has 3 methods. Of the 18 that aren't close to zero, they agree on every sign, and their range is a median 4% of the largest size. They agree on the order of the charges' volumes.", "series_in_HSE06": {"hydrostatic_pressure": {"volume_change_%": [-1.5, 0.0, 1.5], "pressure_GPa": [3.6, 0.0, -3.38], "band_gap_eV": [3.153, 3.146, 3.138], "charge_+2": {"change_in_formation_energy_meV": [281, 0, -270], "the_same_at_the_conduction_band_meV": [294, 0, -286], "mean_distance_from_As_to_its_4_nearest_C_Å": [1.884, 1.894, 1.903], "mean_distance_from_N_to_its_1_nearest_C_Å": [1.282, 1.283, 1.284]}, "charge_+1": {"change_in_formation_energy_meV": [290, 0, -279], "the_same_at_the_conduction_band_meV": [297, 0, -287], "mean_distance_from_As_to_its_4_nearest_C_Å": [1.876, 1.885, 1.894], "mean_distance_from_N_to_its_1_nearest_C_Å": [1.343, 1.346, 1.349]}, "charge_0": {"change_in_formation_energy_meV": [261, 0, -255], "mean_distance_from_As_to_its_4_nearest_C_Å": [1.891, 1.9, 1.91], "mean_distance_from_N_to_its_1_nearest_C_Å": [1.41, 1.411, 1.411]}, "(+2/+1)_above_the_valence_band_eV": [0.192, 0.183, 0.174], "(+1/0)_between_different_centres_above_the_valence_band_eV": [1.547, 1.575, 1.599]}, "biaxial_strain_on_(0 0 1)": {"strain_%": [-2.0, -1.0, 0.0, 1.0, 2.0], "stress_GPa": [-13.7, -6.58, 0.0, 6.06, 11.62], "volume_change_per_unit_strain": 1.8, "band_gap_eV": [2.986, 3.073, 3.146, 3.145, 3.042], "rise_of_the_valence_top_beyond_its_mean_slope_meV": [13, 3, 0, 64, 161], "charge_+2": {"change_in_formation_energy_meV": [822, 413, 0, -299, -540], "the_same_at_the_conduction_band_meV": [502, 267, 0, -301, -749], "mean_distance_from_As_to_its_4_nearest_C_Å": [1.873, 1.883, 1.894, 1.904, 1.915], "mean_distance_from_N_to_its_1_nearest_C_Å": [1.278, 1.281, 1.283, 1.284, 1.285]}, "charge_+1": {"change_in_formation_energy_meV": [827, 413, 0, -344, -647], "the_same_at_the_conduction_band_meV": [667, 340, 0, -345, -751], "mean_distance_from_As_to_its_4_nearest_C_Å": [1.865, 1.875, 1.885, 1.895, 1.905], "mean_distance_from_N_to_its_1_nearest_C_Å": [1.341, 1.344, 1.346, 1.348, 1.351]}, "charge_0": {"change_in_formation_energy_meV": [857, 430, 0, -443, -889], "mean_distance_from_As_to_its_4_nearest_C_Å": [1.879, 1.889, 1.9, 1.914, 1.926], "mean_distance_from_N_to_its_1_nearest_C_Å": [1.416, 1.415, 1.411, 1.403, 1.399]}, "(+2/+1)_above_the_valence_band_eV": [0.187, 0.183, 0.183, 0.138, 0.076], "(+1/0)_between_different_centres_above_the_valence_band_eV": [1.605, 1.593, 1.575, 1.476, 1.333]}, "uniaxial_stress_along_[1 0 0]_unless_another_is_named": {"strain_%": [-1.0, 0.0, 1.0], "stress_GPa": [-5.12, 0.0, 4.87], "volume_change_per_unit_strain": 0.71, "band_gap_eV": [3.04, 3.146, 3.069], "rise_of_the_valence_top_beyond_its_mean_slope_meV": [55, 0, 50], "charge_+2": {"direction": ["[1 0 0]", null, "[1 1 0]"], "change_in_formation_energy_meV": [178, 0, -140], "the_same_at_the_conduction_band_meV": [-34, 0, -294], "mean_distance_from_As_to_its_4_nearest_C_Å": [1.889, 1.894, 1.896], "mean_distance_from_N_to_its_1_nearest_C_Å": [1.283, 1.283, 1.284]}, "charge_+1": {"direction": ["[1 0 0]", null, "[0 1 0]"], "change_in_formation_energy_meV": [101, 0, -171], "the_same_at_the_conduction_band_meV": [-5, 0, -248], "mean_distance_from_As_to_its_4_nearest_C_Å": [1.881, 1.885, 1.89], "mean_distance_from_N_to_its_1_nearest_C_Å": [1.345, 1.346, 1.347]}, "charge_0": {"direction": ["[1 0 0]", null, "[0 1 0]"], "change_in_formation_energy_meV": [43, 0, -248], "mean_distance_from_As_to_its_4_nearest_C_Å": [1.897, 1.9, 1.905], "mean_distance_from_N_to_its_1_nearest_C_Å": [1.407, 1.411, 1.406]}, "(+2/+1)_above_the_valence_band_eV": [0.105, 0.183, 0.152], "(+1/0)_between_different_centres_above_the_valence_band_eV": [1.517, 1.575, 1.498]}}, "run_times": ["HSE06 relaxation and search for lower states of the perfect supercell, in the DFT code (400 atoms): 40 s on one H200.", "HSE06 relaxation and search for lower states, in the DFT code, 3 runs (401 atoms): 47 to 81 s each on one H100.", "HSE06 relaxations and searches for lower states under strain of the perfect supercell, in the DFT code, 3 runs (400 atoms): 72 to 78 s each on one H200.", "HSE06 relaxations and searches for lower states under strain of the perfect supercell, in the DFT code, 2 runs (400 atoms): 73 to 140 s each on one H100.", "HSE06 relaxations and searches for lower states under strain, in the DFT code, 3 runs (401 atoms): 291 to 470 s each on one H100.", "DD-r²SCAN relaxation and search for lower states of the perfect supercell, in the DFT code (400 atoms): 55 s on one H200.", "DD-r²SCAN relaxation and search for lower states, in the DFT code, 3 runs (401 atoms): 56 to 90 s each on one H100.", "r²SCAN relaxation and search for lower states of the perfect supercell, in the DFT code (400 atoms): 135 s on 16 vCPUs (AMD EPYC).", "r²SCAN relaxation and search for lower states, in the DFT code, 3 runs (401 atoms): 316 to 647 s each on 16 vCPUs (Intel Xeon)."]}